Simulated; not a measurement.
{"formula": "AlSbSeCl4", "space_group": "I-4", "property": "Bader charges", "method": {"name": "r²SCAN+rVV10, with Bader's analysis of the density", "program": "our DFT code", "known_error": "In our tests on over 100 crystals, our DFT code's and VASP's mean charges of an element differed by 0.01 e in the median, and by about 0.3 e at most, in perchlorates, where our DFT code's match a calculation with all the electrons."}, "notes": ["Sites are numbered by element in the order of the structure's list, and are given only where an element's atoms differ by 0.05 e or more.", "A Bader charge is not an oxidation state: in a salt it's usually smaller, and in an alloy it also counts how the atoms share the space.", "Our own script averages the atoms' charges, and gives any maximum of the density on a bond between two like atoms of a non-metal or metalloid to those atoms.", "The values leave out spin–orbit coupling.", "The remaining notes are on the crystal's structure and ground state.", "The gap of a halide in r²SCAN+rVV10 is typically 25 to 35% too narrow, by our tests.", "With spin–orbit coupling a gap in r²SCAN+rVV10 is usually too narrow, so it needn't be nearer the real one than the gap without."], "values": {"mean_charges_e": {"Al": 2.46, "Sb": 1.25, "Se": -0.54, "Cl": -0.79}, "charges_of_unlike_sites_e": {"Cl1": -0.76, "Cl2": -0.82, "Cl3": -0.79, "Cl4": -0.79}, "mean_basin_volumes_Å3": {"Al": 4.6, "Sb": 22.5, "Se": 31.3, "Cl": 32.6}}, "structure": {"cell": {"a": 11.881, "c": 10.945}, "sites": [["Al", "8g", 0.073, 0.196, 0.2143], ["Sb", "8g", 0.0582, 0.3462, 0.8716], ["Se", "8g", 0.0546, 0.355, 0.6184], ["Cl", "8g", 0.0516, 0.3641, 0.1367], ["Cl", "8g", 0.0845, 0.8667, 0.2739], ["Cl", "8g", 0.1061, 0.846, 0.932], ["Cl", "8g", 0.185, 0.1994, 0.3688]], "relaxed_in": "r²SCAN+rVV10", "starting_structure": "a guess, made by putting other elements into another crystal's structure, and relaxing or resizing it with learned potentials"}, "ground_state": {"method": "r²SCAN+rVV10", "program": "our DFT code", "energy_above_hull_meV_per_atom": 7, "magnetic_order": "none"}, "notes_on_the_results": {"notes": ["The basins leave out 2% of the cell, where the density is under 0.001 electrons per bohr³."]}, "run_times": {"this_property": ["Our DFT code, r²SCAN+rVV10 single point with Bader charges (28 atoms, 4×4×4 k-mesh): 26 s on 16 vCPUs (Intel Xeon)."]}}